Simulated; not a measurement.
{"material": "Pnma SrRuO₃(100) on P-43m Cu₃VS₄(110)", "family": "metals on semiconductors and insulators", "design": {"substrate": "Cu3VS4", "film": "SrRuO3", "fit": 1}, "method": "One abrupt interface between two stoichiometric slabs in vacuum, at 0 K, with the film strained to the substrate. Indices are on the axes of each space group's standard setting. Each crystal was relaxed beforehand in r²SCAN+rVV10 in VASP. The learned potential PET-MAD ranked its faces and endings, and with D3 chose the arrangement, and but for magnetic metals and some other magnets set the film's thinning and inner displacements and each slab's far face, which DFT holds as they are. r²SCAN+rVV10 in our DFT code (PAW, 480 eV, dipole correction) relaxed up to 6 Å on each side of the interface, and the same atoms of each slab alone, for up to three pairs of endings. The values are those of the pair with the highest work of separation less the cost of its two cuts, which is the potential's less what the bare slabs gain in DFT. Band edges are those of the unstrained bulk crystals in HSE06, plus any spin–orbit shift from r²SCAN in VASP, lined up by the atoms' potentials in each slab's middle, and followed to the interface along any field there.", "check_against_measurements": {"summary": "The barriers were compared with published measurements on 249 pairs, whatever face was measured and with a pair's two barriers related by its measured gap, and were 0.45 eV off for electrons and 0.53 for holes (root mean square), with the largest misses on wide gaps. Their differences between two substrates under one metal beat predicting none, though for electrons only narrowly without the gaps of over 5 eV, but those between two metals on one substrate didn't: they were 0.44 eV off against 0.38, though 70% of those measured at 0.2 eV or more had the right sign. The works were compared with those of 62 pairs, mostly from liquid drops on ceramics or glass and then raised by 28% (the median by which the solid metals' calculated surface energies exceed their liquids' measured surface tensions), and were 0.76 J/m² too high on average, most of all on nitrides, SiC and diamond, and their differences were worse than predicting none (1.04 against 0.54 J/m²). The dipole is unchecked. Where two metals' barriers were calculated to differ by 0.65 eV or more, the measured difference was typically a third of that, so a ranking of metals is the calculation's, and may not hold in real contacts. The 25 electron barriers that were calculated at 0.6 eV or less, with 1.5 eV or more for holes, were 0.5 eV too low on average. About a fifth of the library was added after this comparison: most of its magnets, ordered alloys and semimetals, every crystal of over 24 atoms, and those with Pr, Nd or a noble gas. Eleven electron barriers with those metals, seven of them Cr's, were then 0.77 eV off, or 0.43 without Cr on BN, which was 2.2 eV too low. Three more were stopped unfinished.", "properties": {"electron barrier": {"bar": "missed, with an error in a change of substrate of 0.63 eV, against a bar of 0.40 and 1.31 for predicting no change", "least_change_taken_as_resolved": "0.65 eV"}, "hole barrier": {"bar": "missed, with an error in a change of substrate of 0.80 eV, against a bar of 0.40 and 1.71 for predicting no change", "least_change_taken_as_resolved": "0.8 eV"}}, "failed": {"a barrier's change between two metals on one substrate": "an error of 0.44 eV, against a bar of 0.40 and 0.38 for predicting no change", "work of separation": "an error in a change of 1.04 J/m², against a bar of 0.45 and 0.54 for predicting no change"}}, "known_limit": "Against measurements of liquid metals on crystals with a gap, this method's works of separation did worse than predicting no change. They are those of ideal, clean faces, and can be many times the measured ones, above all on diamond, SiC and nitrides.", "warnings": ["Nothing tests how far the two crystals would react in time, or whether this interface could be grown. Other faces, endings or oxygen contents can give very different values."], "caution": "Some of these results are doubtful; see the notes after them.", "substrate": {"formula": "Cu3VS4", "space_group": "P-43m", "lattice_lengths_A": [5.342, 5.342, 5.342], "face": "(110)", "cells_in_the_ending": 1, "outer_planes_before_relaxing": "CuS, CuVS₂ at 1.9 Å (the cut goes through a plane of Cu₂S₂, and leaves it partly filled, with CuS)", "on_the_relaxed_bare_face": "each element's outermost atom lies at a depth of 0.0 Å for S, 1.6 Å for V and 1.7 Å for Cu", "hse06_gap_eV": 2.0, "r2scan_rvv10_gap_without_spin_orbit_coupling_eV": 1.19, "spin_orbit_coupling_included": true, "bare_ionisation_energy_eV": 6.72, "bare_electron_affinity_eV": 4.72}, "film": {"formula": "SrRuO3", "space_group": "Pnma", "lattice_lengths_A": [5.531, 7.848, 5.568], "face": "(100)", "cells_in_the_ending": 1, "outer_planes_before_relaxing": "O₂, Sr₂Ru₂O₂ at 1.2 Å, O₂ at 2.4 Å, O₂ at 2.8 Å", "on_the_relaxed_bare_face": "each element's outermost atom lies at a depth of 0.0 Å for O, 0.8 Å for Sr and 1.1 Å for Ru", "note": "The lattice lengths are the unstrained crystal's, and the bare levels the strained film's.", "bare_work_function_eV": 4.8}, "fit": "1 cell of SrRuO₃(100) on 1 of Cu₃VS₄(110), with [001] along [001], in 40.4 Å² and 98 atoms; the film is strained by −3.7% and −4.1% in the plane and +4.3% along its normal", "values": {"electron_barrier_eV": 0.96, "hole_barrier_eV": 1.04, "work_of_separation_J_per_m2": 1.13, "shortest_distance_across_A": 1.93, "interface_dipole_eV": -0.89}, "standard_errors": {"work_of_separation_J_per_m2": 0.02, "electron_barrier_eV": 0.12, "hole_barrier_eV": 0.12, "shortest_distance_across_A": 0.03}, "definitions": {"electron_barrier_eV": "The substrate's conduction edge less the Fermi level.", "hole_barrier_eV": "The Fermi level less the substrate's valence edge.", "work_of_separation_J_per_m2": "The energy to part the interface into two relaxed slabs, with the film still strained.", "shortest_distance_across_A": "The shortest distance between an atom of the substrate and one of the film.", "interface_dipole_eV": "How far joining raises the film's levels against the substrate's, from where a common vacuum level puts them.", "standard_errors": "Rough allowances for tied endings, a field in a slab, charge in r²SCAN's bands or a semimetal's gap on the k-mesh. They aren't statistical, and leave out the method's own error."}, "search": ["the learned potential PET-MAD, with D3's dispersion, relaxed 64 placings of 3 pairs of endings, and has a work of separation of 1.33 J/m² for this one", "Cu₃VS₄ ends, before relaxing and in one cell of its face, in CuS, CuVS₂ at 1.9 Å (the cut goes through a plane of Cu₂S₂, and leaves it partly filled, with CuS)", "SrRuO₃ ends, before relaxing and in one cell of its face, in O₂, Sr₂Ru₂O₂ at 1.2 Å, O₂ at 2.4 Å, O₂ at 2.8 Å", "in the search, ferromagnetic SrRuO₃ kept its bulk's structure throughout"], "other_endings": ["in the same DFT with SrRuO₃ ending in O, O at 0.3 Å, Sr₂Ru₂O₂ at 1.5 Å, O₂ at 2.8 Å (the cut goes through a plane of O₂, and leaves it partly filled, with O), which ranks 0.02 J/m² behind: electron barrier 1.19 eV, hole barrier 0.81 eV, dipole −0.89 eV and work of separation 1.10 J/m², with a bare work function of 5.02 eV for SrRuO₃ and O–V nearest across (its joined cell's furthest atom, of Cu, moved 1.53 Å; less sure, for a rearranged joined cell and a rearranged bare slab)", "in the same DFT with SrRuO₃ ending in SrRu₂O₂, O₂ at 1.2 Å, O₂ at 1.6 Å, Sr₂Ru₂O₂ at 2.8 Å (the cut goes through a plane of Sr₂Ru₂O₂, and leaves it partly filled, with SrRu₂O₂), which ranks 0.27 J/m² behind: electron barrier 0.79 eV, hole barrier 1.21 eV, dipole −2.22 eV and work of separation 1.24 J/m², with a bare work function of 3.29 eV for SrRuO₃ and O–Cu nearest across (its joined cell's furthest atom, of Cu, moved 0.89 Å; less sure, for a rearranged bare slab)", "another pair of endings ties with the first, in this ranking or in the potential's alone, so its values could have come first"], "bonding": "shortest distance across 1.93 Å (O–Cu, the film's atom first); contacts within 1.17 times their covalent radii and 0.7 Å of both atoms' shortest: O–Cu 5.0 per nm² at 1.93–2.14 Å, Ru–S 2.5 per nm² at 2.47 Å, Sr–S 2.5 per nm² at 3.47 Å", "structure": {"cell_A": [[5.342, 0.0, 0.0], [0.0, 7.555, 0.0], [0.0, 0.0, 51.2]], "symbols": "Cu S Cu V S S S Cu Cu S Cu V S S S Cu Cu S Cu V S S S Cu Cu S Cu V S S S Cu Cu S Cu V S S S Cu Cu S Cu V S S S Cu O O Sr O Ru Ru O Sr O O O O Sr O Ru Ru O Sr O O O O Sr O Ru Ru O Sr O O O O Sr O Ru Ru O Sr O O O O Sr O Ru Ru O Sr O O", "substrate_atoms": 48, "positions_from_the_learned_potential_A": [[2.9, 1.99, 7.22], [3.96, 0.12, 6.85], [5.34, 0.02, 8.67], [2.67, 7.54, 8.66], [1.36, 1.86, 8.75], [1.43, 5.79, 8.63], [3.94, 7.52, 10.47], [2.63, 5.66, 10.55], [2.69, 1.87, 10.59], [3.94, 3.78, 10.67], [0.0, 3.78, 12.47], [2.67, 3.78, 12.47], [1.4, 5.58, 12.47], [1.4, 1.98, 12.47], [3.95, 3.78, 14.27], [2.67, 1.89, 14.36], [2.67, 5.67, 14.36], [3.95, 0.0, 14.44], [0.0, 0.0, 16.25], [2.67, 0.0, 16.25], [1.4, 1.8, 16.25], [1.4, 5.75, 16.25], [3.95, 0.0, 18.05], [2.67, 5.67, 18.14], [2.67, 1.89, 18.14], [3.95, 3.78, 18.22], [0.0, 3.78, 20.02], [2.67, 3.78, 20.02], [1.4, 5.58, 20.02], [1.4, 1.98, 20.02], [3.95, 3.78, 21.83], [2.67, 1.89, 21.91], [2.67, 5.67, 21.91], [3.95, 0.0, 22.0], [0.0, 7.55, 23.8], [2.67, 7.54, 23.81], [1.4, 1.79, 23.83], [1.39, 5.74, 23.77], [3.94, 7.51, 25.61], [2.73, 5.57, 25.6], [2.6, 1.8, 25.79], [3.9, 3.67, 25.83], [0.02, 3.63, 27.51], [2.64, 3.77, 27.66], [1.29, 5.51, 27.32], [1.49, 1.94, 27.75], [4.06, 3.91, 29.37], [2.03, 5.94, 29.28], [4.44, 3.71, 44.35], [4.44, 0.36, 44.35], [0.3, 5.81, 43.2], [2.66, 2.04, 43.09], [2.95, 0.15, 43.07], [2.95, 3.93, 43.07], [3.25, 5.81, 43.05], [0.26, 2.04, 42.94], [1.46, 4.14, 41.8], [1.46, 7.49, 41.8], [4.13, 3.71, 41.46], [4.13, 0.36, 41.46], [2.93, 5.81, 40.32], [0.58, 2.04, 40.21], [0.28, 0.15, 40.19], [0.28, 3.93, 40.19], [5.33, 5.81, 40.17], [2.97, 2.04, 40.06], [1.77, 4.14, 38.91], [1.77, 7.49, 38.91], [4.44, 3.71, 38.58], [4.44, 0.36, 38.58], [0.3, 5.81, 37.43], [2.66, 2.04, 37.32], [2.95, 0.15, 37.3], [2.95, 3.93, 37.3], [3.25, 5.81, 37.28], [0.26, 2.04, 37.17], [1.46, 4.14, 36.03], [1.46, 7.49, 36.03], [4.13, 3.71, 35.69], [4.13, 0.36, 35.69], [2.93, 5.81, 34.55], [0.58, 2.04, 34.44], [0.28, 0.15, 34.42], [0.28, 3.93, 34.42], [5.33, 5.81, 34.4], [2.97, 2.04, 34.29], [1.77, 4.14, 33.15], [1.77, 7.49, 33.15], [4.44, 3.71, 32.81], [4.44, 0.36, 32.81], [0.3, 5.81, 31.66], [2.66, 2.04, 31.56], [2.95, 0.15, 31.53], [2.95, 3.93, 31.53], [3.25, 5.81, 31.51], [0.26, 2.04, 31.41], [1.46, 4.14, 30.26], [1.46, 7.49, 30.26]], "relaxed_positions_A": [[2.9, 1.99, 7.22], [3.96, 0.12, 6.85], [5.34, 0.02, 8.67], [2.67, 7.54, 8.66], [1.36, 1.86, 8.75], [1.43, 5.79, 8.63], [3.94, 7.52, 10.47], [2.63, 5.66, 10.55], [2.69, 1.87, 10.59], [3.94, 3.78, 10.67], [0.0, 3.78, 12.47], [2.67, 3.78, 12.47], [1.4, 5.58, 12.47], [1.4, 1.98, 12.47], [3.95, 3.78, 14.27], [2.67, 1.89, 14.36], [2.67, 5.67, 14.36], [3.95, 0.0, 14.44], [0.0, 0.0, 16.25], [2.67, 0.0, 16.25], [1.4, 1.8, 16.25], [1.4, 5.75, 16.25], [3.95, 0.0, 18.05], [2.67, 5.67, 18.14], [2.67, 1.89, 18.14], [3.95, 3.78, 18.22], [0.0, 3.78, 20.02], [2.67, 3.78, 20.02], [1.4, 5.58, 20.02], [1.4, 1.98, 20.02], [3.95, 3.78, 21.83], [2.67, 1.89, 21.91], [2.67, 5.67, 21.91], [3.95, 0.0, 22.0], [-0.01, 7.56, 23.81], [2.66, 7.55, 23.8], [1.39, 1.79, 23.82], [1.38, 5.75, 23.76], [3.93, 7.52, 25.61], [2.69, 5.6, 25.6], [2.6, 1.82, 25.79], [3.88, 3.7, 25.81], [-0.04, 3.71, 27.55], [2.6, 3.83, 27.62], [1.25, 5.56, 27.34], [1.43, 2.0, 27.74], [3.96, 4.22, 29.37], [2.09, 5.8, 29.33], [4.38, 3.7, 44.39], [4.38, 0.35, 44.39], [0.23, 5.8, 43.24], [2.59, 2.02, 43.13], [2.89, 0.14, 43.11], [2.89, 3.91, 43.11], [3.18, 5.8, 43.09], [0.2, 2.02, 42.98], [1.4, 4.13, 41.84], [1.4, 7.47, 41.84], [4.07, 3.7, 41.5], [4.07, 0.35, 41.5], [2.87, 5.8, 40.36], [0.51, 2.02, 40.25], [0.22, 0.14, 40.23], [0.22, 3.91, 40.23], [5.26, 5.8, 40.21], [2.9, 2.02, 40.1], [1.71, 4.13, 38.95], [1.71, 7.47, 38.95], [4.38, 3.7, 38.62], [4.38, 0.35, 38.62], [0.23, 5.8, 37.47], [2.59, 2.02, 37.36], [2.89, 0.14, 37.34], [2.89, 3.91, 37.34], [3.18, 5.8, 37.32], [0.2, 2.02, 37.21], [1.39, 4.16, 36.1], [1.38, 7.44, 36.12], [4.08, 3.72, 35.74], [4.05, 0.35, 35.75], [2.87, 5.81, 34.69], [0.59, 2.02, 34.68], [0.26, 0.16, 34.49], [0.26, 3.88, 34.45], [5.3, 5.8, 34.42], [3.03, 2.03, 34.23], [1.86, 4.05, 33.32], [1.8, 7.57, 33.31], [4.55, 3.58, 32.78], [4.55, 0.48, 32.78], [0.33, 5.82, 31.94], [2.73, 2.0, 31.48], [2.94, 0.1, 31.64], [2.93, 3.93, 31.6], [3.25, 5.8, 31.93], [0.31, 2.01, 31.03], [1.38, 4.19, 30.55], [1.54, 7.33, 30.37]], "largest_force_eV_per_A": 0.957}, "notes_on_the_results": {"warnings": ["Cu₃VS₄'s bare levels, and so the dipole, are those of its partly filled plane, and may be far from a real surface's. So may the line-up, where the crystals hardly bond.", "Alone, the slab of Cu₃VS₄ has rearranged, moving an atom of Cu by 2.8 Å. Its bare levels are that slab's, and the work is measured against it.", "Relaxation hadn't settled in the joined cell (0.96 eV/Å)."]}, "run_times": ["structure search with the learned potential PET-MAD and D3 (98 atoms): 241 s on 16 vCPUs (AMD EPYC).", "r²SCAN+rVV10 potentials and edges of a bulk crystal in our DFT code (8 atoms): 8 s on 16 vCPUs (AMD EPYC).", "HSE06 band edges of a bulk crystal in our DFT code (8 atoms): 13 s on 16 vCPUs (AMD EPYC).", "r²SCAN+rVV10 relaxation of a slab in our DFT code, 5 runs (48 to 98 atoms): 46 to 1,273 s each on 16 vCPUs (AMD EPYC).", "r²SCAN+rVV10 single point of a slab in our DFT code, 7 runs (48 to 98 atoms): 46 to 678 s each on 16 vCPUs (AMD EPYC).", "r²SCAN+rVV10 relaxation of a slab in our DFT code, 6 runs (50 to 98 atoms): 445 to 6,854 s each on 16 vCPUs (AMD EPYC, Intel Xeon)."]}